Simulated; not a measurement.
{"series": "Single impacts of Xe at 50 eV on bare monoclinic HfO₂(-111), along the normal", "what_changes": "the aim", "about": "These values are gathered from the members' own records, and the series may have further members that aren't given here. A pair of members is compared in the methods that have both. The methods disagree on it if two put it in opposite orders, each by more than any stated margin, and it's otherwise too close to tell if one is within that margin. Signs are counted likewise. A percentage is null where the mean size is within the margin. Agreement between methods doesn't show that they're right.", "quantities": [{"quantity": "the share of its energy that the projectile takes away, in %", "methods_and_checks": ["Each value is from one trajectory of a neutral atom into a slab at rest, by Born–Oppenheimer dynamics in VASP in the functional that is named. It hasn't been checked against measurements. The periodic cells are small, which can change what leaves and the damage. Such cells were tested against much larger ones with Ar, on a learned potential. Where either cell lost an atom off its top, both lost as many in about 70%. The counts of broken bonds differed by 28% of their mean. Bonds are judged by distance."], "members": [{"member": "a point 0.1 Å from the highest Hf atom", "note": "In r²SCAN: The Xe is reflected, and keeps 3.30 eV (6.6% of its energy). Nothing else leaves within 484 fs. No bond is left broken or new.", "r²SCAN": 6.6}, {"member": "point 1 of an evenly scattered sequence", "note": "In r²SCAN: The Xe is reflected, and keeps 3.23 eV (6.5% of its energy). Nothing else leaves within 573 fs. Once relaxed, atoms of the slab that have moved by over 1 Å: 1 Hf and 3 O (the deepest began 5.6 Å beneath the host's top), of which 1 took a like atom's place. The furthest move is 3.87 Å. Bonds between its remaining atoms that are broken: 9 Hf–O. New ones: 11 Hf–O (1.96 to 2.38 Å).", "r²SCAN": 6.5}]}, {"quantity": "the projectile's greatest depth beneath the host's highest atom, in Å", "methods_and_checks": ["Each value is from one trajectory of a neutral atom into a slab at rest, by Born–Oppenheimer dynamics in VASP in the functional that is named. It hasn't been checked against measurements."], "members": [{"member": "a point 0.1 Å from the highest Hf atom", "r²SCAN": -0.56}, {"member": "point 1 of an evenly scattered sequence", "r²SCAN": 2.11}]}, {"quantity": "the greatest kinetic energy of any of the slab's atoms, in eV", "methods_and_checks": ["Each value is from one trajectory of a neutral atom into a slab at rest, by Born–Oppenheimer dynamics in VASP in the functional that is named. It hasn't been checked against measurements."], "members": [{"member": "a point 0.1 Å from the highest Hf atom", "r²SCAN": 35.48}, {"member": "point 1 of an evenly scattered sequence", "r²SCAN": 10.02}]}, {"quantity": "the potential energy at the step with the greatest force on the projectile, in eV", "methods_and_checks": ["Single points in VASP on structures from one r²SCAN trajectory for each member, counted from the slab at rest and the projectile far away. All the methods share those structures, and what an impact leaves is partly chance, so their agreement doesn't make a jump between members a trend. No such energy has been checked against a measurement."], "members": [{"member": "a point 0.1 Å from the highest Hf atom", "r²SCAN": 31.43, "r²SCAN+rVV10": 31.14, "PBEsol": 30.1, "RPBE": 32.19, "HSE06": 31.15}, {"member": "point 1 of an evenly scattered sequence", "r²SCAN": 19.58, "r²SCAN+rVV10": 19.19, "PBEsol": 18.16, "RPBE": 20.42}], "agreement": {"margin": 0.2, "all methods": {"on_each_member's_sign": {"agree": 2, "disagree": 0}, "on_each_pair's_order": {"agree": 1, "disagree": 0}}, "r²SCAN+rVV10 against r²SCAN": {"on_each_member's_sign": {"agree": 2, "disagree": 0}, "on_each_pair's_order": {"agree": 1, "disagree": 0}, "mean_difference": -0.34, "mean_absolute_difference_as_percent_of_the_mean_size": 1.3, "mean_absolute_difference_in_changes_between_members_as_percent_of_their_mean_size": 0.8}, "PBEsol against r²SCAN": {"on_each_member's_sign": {"agree": 2, "disagree": 0}, "on_each_pair's_order": {"agree": 1, "disagree": 0}, "mean_difference": -1.37, "mean_absolute_difference_as_percent_of_the_mean_size": 5.4, "mean_absolute_difference_in_changes_between_members_as_percent_of_their_mean_size": 0.8}, "RPBE against r²SCAN": {"on_each_member's_sign": {"agree": 2, "disagree": 0}, "on_each_pair's_order": {"agree": 1, "disagree": 0}, "mean_difference": 0.8, "mean_absolute_difference_as_percent_of_the_mean_size": 3.1, "mean_absolute_difference_in_changes_between_members_as_percent_of_their_mean_size": 0.7}}}]}